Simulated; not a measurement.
{"formula": "ScAg2Ga", "space_group": "P6_3/mmc", "property": "orbital make-up of the electronic states", "method": {"name": "r²SCAN, with Löwdin's projections of the states", "program": "our DFT code", "known_error": "In our tests on 61 crystals, our DFT code and VASP agreed within 0.05 eV on a centre and 1 point on a share nine times in ten, but another choice of orbitals often changes a share by 10 to 60% of itself, and typically moves a centre by 0.1 eV, or by 0.3 for an early metal's d and 0.7 for a metal's p."}, "notes": ["Our DFT code projects the states on free atoms' orbitals, made orthogonal by Löwdin's method, and our own script averages over energy, so counts and shares are approximate.", "A shell's centre is the mean energy of the middle 80% of its filled states, over all its element's atoms, and its marks are the means around their 10% and 90% points. Its count includes its share of the bonds, so a formally empty shell has one too.", "Energies are from the Fermi level, and states are counted down to −12 eV, or −17 for Sc 3d, Ga 4s and Ga 4p. A shell may have gaps between its marks, so its centre is a mean and needn't be a level. Weight in a distant band can pull a mark far out, and the centre too.", "Densities of states are of both spins, and are converged to about 5%, except beside narrow peaks and in dips. Those at the Fermi level are averaged over about 0.1 eV, so beside a steep edge they take in its tail.", "The rest of the states lies in shells that aren't named, such as most elements' outer s, or in no orbital, as between the atoms. Most metals' empty p shells aren't projected on, so their neighbours' counts and shares take in part of that weight.", "The d shell of Sc is wide enough to take in part of the neighbours' states, so its weight in the filled states and at the Fermi level can be too high."], "structure": {"cell": {"a": 4.455, "c": 8.627}, "sites": [["Sc", "2c", "1/3", "2/3", 0.25], ["Ag", "4f", "1/3", "2/3", 0.588], ["Ga", "2a", 0, 0, 0]], "relaxed_in": "r²SCAN", "starting_structure": "a guess, made by putting other elements into a known structure and scaling its cell"}, "values": {"filled_shells": {"Sc 3d": {"electrons_per_atom": 1.8, "centre_eV": -1.97, "lower_mark_eV": -6.2, "upper_mark_eV": -0.2}, "Ag 4d": {"electrons_per_atom": 9.7, "centre_eV": -5.55, "lower_mark_eV": -6.4, "upper_mark_eV": -4.4}, "Ga 4s": {"electrons_per_atom": 1.4, "centre_eV": -6.69, "lower_mark_eV": -8.6, "upper_mark_eV": -2.2}, "Ga 4p": {"electrons_per_atom": 2.8, "centre_eV": -2.77, "lower_mark_eV": -6.3, "upper_mark_eV": -0.5}}, "states_at_the_fermi_level_per_eV_per_atom": 0.58, "mean_states_per_eV_per_atom_in_ranges_from_the_fermi_level": {"−1.5 to 0 eV": 0.47, "−0.3 to 0 eV": 0.44, "0 to 0.3 eV": 0.58, "0 to 1.5 eV": 0.46}, "shares_at_the_fermi_level_percent": {"Sc 3d": 55, "Ga 4p": 26, "Ag 4d": 8, "Ga 4s": 1, "the rest": 11}, "states_at_the_fermi_level_per_eV_per_atom_of_its_element": {"Sc 3d": 1.26, "Ag 4d": 0.086, "Ga 4s": 0.023, "Ga 4p": 0.59}}, "ground_state": {"method": "r²SCAN", "program": "our DFT code", "energy_above_hull_meV_per_atom": 110, "magnetic_order": "none"}, "notes_on_the_results": {"notes": ["Within 1.5 eV of the Fermi level the density of states, per eV and atom and averaged over about 0.1 eV, is highest (1.09) at the upper end of that range. Within 1.5 eV of the Fermi level it is lowest (0.22) at +0.95 eV.", "The remaining notes are on the crystal's structure and ground state.", "Another structure of this formula, one built by analogy with a form of ScAg₂Al, in space group Fm-3m, lies 40 meV per atom below the crystal."]}, "run_times": {"this_property": ["Our DFT code, r²SCAN single point with density of states (8 atoms, 324 k-points, 2,312-point k-mesh for the density of states): 48 s on 4 vCPUs (Intel Xeon)."]}}